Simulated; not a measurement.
{"material": "Fm-3m Au(110) on R-3m KErS₂(10-14)", "family": "metals on semiconductors and insulators", "design": {"substrate": "KErS2", "film": "Au", "fit": 1}, "method": "One abrupt interface between two stoichiometric slabs in vacuum, at 0 K, with the film strained to the substrate. Indices are on the axes of each space group's standard setting. Each crystal was relaxed beforehand in r²SCAN+rVV10 in VASP. The learned potential PET-MAD ranked its faces and endings, and with D3 chose the arrangement, and but for magnetic metals and some other magnets set the film's thinning and inner displacements and each slab's far face, which DFT holds as they are. r²SCAN+rVV10 in our DFT code (PAW, 480 eV, dipole correction) relaxed up to 6 Å on each side of the interface, and the same atoms of each slab alone, for up to three pairs of endings. The values are those of the pair with the highest work of separation less the cost of its two cuts, which is the potential's less what the bare slabs gain in DFT. Band edges are those of the unstrained bulk crystals in HSE06, plus any spin–orbit shift from r²SCAN in VASP, lined up by the atoms' potentials in each slab's middle, and followed to the interface along any field there.", "check_against_measurements": {"summary": "The barriers were compared with published measurements on 249 pairs, whatever face was measured and with a pair's two barriers related by its measured gap, and were 0.45 eV off for electrons and 0.53 for holes (root mean square), with the largest misses on wide gaps. Their differences between two substrates under one metal beat predicting none, though for electrons only narrowly without the gaps of over 5 eV, but those between two metals on one substrate didn't: they were 0.44 eV off against 0.38, though 70% of those measured at 0.2 eV or more had the right sign. The works were compared with those of 62 pairs, mostly from liquid drops on ceramics or glass and then raised by 28% (the median by which the solid metals' calculated surface energies exceed their liquids' measured surface tensions), and were 0.76 J/m² too high on average, most of all on nitrides, SiC and diamond, and their differences were worse than predicting none (1.04 against 0.54 J/m²). The dipole is unchecked. Where two metals' barriers were calculated to differ by 0.65 eV or more, the measured difference was typically a third of that, so a ranking of metals is the calculation's, and may not hold in real contacts. The 25 electron barriers that were calculated at 0.6 eV or less, with 1.5 eV or more for holes, were 0.5 eV too low on average. About a fifth of the library was added after this comparison: most of its magnets, ordered alloys and semimetals, every crystal of over 24 atoms, and those with Pr, Nd or a noble gas. Eleven electron barriers with those metals, seven of them Cr's, were then 0.77 eV off, or 0.43 without Cr on BN, which was 2.2 eV too low. Three more were stopped unfinished.", "properties": {"electron barrier": {"bar": "missed, with an error in a change of substrate of 0.63 eV, against a bar of 0.40 and 1.31 for predicting no change", "least_change_taken_as_resolved": "0.65 eV"}, "hole barrier": {"bar": "missed, with an error in a change of substrate of 0.80 eV, against a bar of 0.40 and 1.71 for predicting no change", "least_change_taken_as_resolved": "0.8 eV"}}, "failed": {"a barrier's change between two metals on one substrate": "an error of 0.44 eV, against a bar of 0.40 and 0.38 for predicting no change", "work of separation": "an error in a change of 1.04 J/m², against a bar of 0.45 and 0.54 for predicting no change"}}, "known_limit": "Against measurements of liquid metals on crystals with a gap, this method's works of separation did worse than predicting no change. They are those of ideal, clean faces, and can be many times the measured ones, above all on diamond, SiC and nitrides. Where our DFT code holds a lanthanide's 4f shell in the core, it uses pslibrary's PAW files with an added f projector. That projector was set by agreement with VASP, so a repeat in VASP isn't wholly independent.", "warnings": ["The 4f electrons of Er are held in the core, as for a trivalent atom, by pslibrary's PAW files with an added f projector that was set by agreement with VASP.", "Nothing tests how far the two crystals would react in time, or whether this interface could be grown. Other faces, endings or oxygen contents can give very different values."], "substrate": {"formula": "KErS2", "space_group": "R-3m", "lattice_lengths_A": [3.98, 3.98, 21.797], "face": "(10-14)", "cells_in_the_ending": 1, "outer_planes_before_relaxing": "KErS, S at 0.4 Å, KErS at 3.0 Å", "on_the_relaxed_bare_face": "each element's outermost atom lies at a depth of 0.0 Å for K, 0.0 Å for S and 0.4 Å for Er", "hse06_gap_eV": 3.2, "r2scan_rvv10_gap_without_spin_orbit_coupling_eV": 2.67, "spin_orbit_coupling_included": true, "bare_ionisation_energy_eV": 5.35, "bare_electron_affinity_eV": 2.15}, "film": {"formula": "Au", "space_group": "Fm-3m", "lattice_lengths_A": [4.112, 4.112, 4.112], "face": "(110)", "cells_in_the_ending": 1, "outer_planes_before_relaxing": "Au, Au at 1.5 Å, Au at 2.9 Å", "note": "The lattice lengths are the unstrained crystal's, and the bare levels the strained film's.", "bare_work_function_eV": 5.06}, "fit": "3 cells of Au(110) on 1 of KErS₂(10-14), with [001] along [1-210], in 34.2 Å² and 52 atoms; the film is strained by −1.4% and −3.2% in the plane and +4.0% along its normal", "values": {"electron_barrier_eV": 1.11, "hole_barrier_eV": 2.09, "work_of_separation_J_per_m2": 1.08, "shortest_distance_across_A": 2.44, "interface_dipole_eV": 1.8}, "standard_errors": {}, "definitions": {"electron_barrier_eV": "The substrate's conduction edge less the Fermi level.", "hole_barrier_eV": "The Fermi level less the substrate's valence edge.", "work_of_separation_J_per_m2": "The energy to part the interface into two relaxed slabs, with the film still strained.", "shortest_distance_across_A": "The shortest distance between an atom of the substrate and one of the film.", "interface_dipole_eV": "How far joining raises the film's levels against the substrate's, from where a common vacuum level puts them."}, "search": ["the learned potential PET-MAD, with D3's dispersion, relaxed 32 placings, and has a work of separation of 1.12 J/m² for this one", "KErS₂ ends, before relaxing and in one cell of its face, in KErS, S at 0.4 Å, KErS at 3.0 Å", "the potential has no spin, and was given Y in place of Er"], "other_endings": [], "bonding": "shortest distance across 2.44 Å (Au–S, the film's atom first); contacts within 1.17 times their covalent radii and 0.7 Å of both atoms' shortest: Au–S 5.8 per nm² at 2.44–2.55 Å, Au–K 5.8 per nm² at 3.25–3.28 Å, Au–Er 2.9 per nm² at 3.73 Å", "structure": {"cell_A": [[3.98, 0.0, 0.0], [0.0, 8.597, 0.0], [0.0, 0.0, 44.8]], "symbols": "S K Er S S K Er S S K Er S S K Er S S K Er S S K Er S S K Er S Au Au Au Au Au Au Au Au Au Au Au Au Au Au Au Au Au Au Au Au Au Au Au Au", "substrate_atoms": 28, "positions_from_the_learned_potential_A": [[1.99, 8.5, 7.05], [0.01, 6.03, 7.05], [0.0, 1.64, 7.44], [1.99, 3.56, 7.41], [0.0, 1.76, 10.09], [1.99, 7.91, 10.16], [1.99, 3.68, 10.16], [3.98, 5.53, 10.34], [1.99, 3.67, 12.94], [0.0, 1.23, 13.13], [0.0, 5.53, 13.13], [1.99, 7.38, 13.31], [0.0, 5.51, 15.85], [1.99, 3.07, 16.04], [1.99, 7.37, 16.04], [0.0, 0.63, 16.23], [1.99, 7.36, 18.77], [0.0, 4.91, 18.95], [0.0, 0.61, 18.95], [1.99, 2.47, 19.14], [3.98, 0.59, 21.72], [1.99, 6.77, 21.83], [1.99, 2.47, 21.89], [3.98, 4.34, 22.11], [1.98, 2.48, 24.63], [3.98, 0.05, 24.9], [3.97, 4.36, 24.89], [1.98, 6.21, 24.79], [0.04, 1.42, 37.75], [2.03, 8.59, 36.37], [0.04, 1.43, 34.78], [2.03, 8.59, 33.28], [0.04, 1.45, 31.77], [2.03, 8.59, 30.35], [0.05, 1.46, 28.72], [2.03, 0.0, 27.48], [0.04, 4.29, 37.75], [2.03, 2.86, 36.37], [0.04, 4.29, 34.78], [2.03, 2.86, 33.28], [0.04, 4.29, 31.73], [2.03, 2.87, 30.18], [0.05, 4.28, 28.59], [2.06, 2.83, 27.13], [0.04, 7.15, 37.75], [2.03, 5.72, 36.37], [0.04, 7.16, 34.78], [2.03, 5.72, 33.28], [0.04, 7.13, 31.77], [2.03, 5.7, 30.17], [0.05, 7.15, 28.76], [2.05, 5.76, 27.19]], "relaxed_positions_A": [[1.99, 8.5, 7.05], [0.01, 6.03, 7.05], [0.0, 1.64, 7.44], [1.99, 3.56, 7.41], [0.0, 1.76, 10.09], [1.99, 7.91, 10.16], [1.99, 3.68, 10.16], [3.98, 5.53, 10.34], [1.99, 3.67, 12.94], [0.0, 1.23, 13.13], [0.0, 5.53, 13.13], [1.99, 7.38, 13.31], [0.0, 5.51, 15.85], [1.99, 3.07, 16.04], [1.99, 7.37, 16.04], [0.0, 0.63, 16.23], [1.99, 7.36, 18.77], [0.0, 4.91, 18.95], [0.0, 0.61, 18.95], [1.99, 2.47, 19.14], [3.98, 0.61, 21.68], [1.99, 6.77, 21.82], [1.99, 2.46, 21.86], [3.98, 4.31, 22.09], [1.99, 2.48, 24.58], [3.99, 0.04, 24.9], [3.98, 4.34, 24.82], [1.99, 6.15, 24.75], [0.04, 1.42, 37.7], [2.03, 8.59, 36.33], [0.04, 1.42, 34.73], [2.03, 8.59, 33.23], [0.04, 1.46, 31.72], [2.03, 8.59, 30.31], [0.04, 1.47, 28.69], [2.03, -0.01, 27.49], [0.04, 4.29, 37.7], [2.03, 2.86, 36.33], [0.04, 4.29, 34.73], [2.03, 2.86, 33.23], [0.04, 4.29, 31.69], [2.03, 2.87, 30.13], [0.04, 4.28, 28.54], [2.03, 2.82, 27.11], [0.04, 7.15, 37.7], [2.03, 5.72, 36.33], [0.04, 7.16, 34.73], [2.03, 5.72, 33.23], [0.04, 7.12, 31.73], [2.03, 5.69, 30.11], [0.04, 7.13, 28.72], [2.03, 5.76, 27.16]], "largest_force_eV_per_A": 0.014}, "run_times": ["structure search with the learned potential PET-MAD and D3 (52 atoms): 79 s on 16 vCPUs (AMD EPYC).", "r²SCAN+rVV10 potentials and edges of a bulk crystal in our DFT code (4 atoms): 4 s on 16 vCPUs (AMD EPYC).", "HSE06 band edges of a bulk crystal in our DFT code (4 atoms): 20 s on 16 vCPUs (AMD EPYC).", "r²SCAN+rVV10 relaxation of a slab in our DFT code, 3 runs (24 to 52 atoms): 45 to 199 s each on 16 vCPUs (Intel Xeon).", "r²SCAN+rVV10 single point of a slab in our DFT code, 3 runs (24 to 52 atoms): 31 to 280 s each on 16 vCPUs (Intel Xeon)."]}